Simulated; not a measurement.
{"film": "amorphous In–Ga–Zn oxide (In:Ga:Zn = 3:1:1)", "defect": "a doubly ionised oxygen vacancy", "series": "Oxygen vacancies in whole cells of amorphous In–Ga–Zn oxides, from film to film", "method": "Plane-wave PAW DFT in our DFT code, at the one k-point (¼, ¼, ¼) and at the film's own fixed lattice. r²SCAN found the structures, with the middle of a smooth cutoff at 330 eV in the searches and then at 540 eV. HSE06, DD-PBE0 and HISS are single points at those structures, at 510 eV. DD-PBE0 has 1/ε∞ = 0.26 of exact exchange, by the film's calculated ε∞, and HISS is a double range-separated hybrid. An even number of electrons was relaxed without spin, and then tested for a lower magnetic state in r²SCAN, but not in the hybrids. \"HSE06, relaxed\" has each structure converged again in HSE06. The search alone was at the k-point (½, ½, ½). A site is named by the metals about its O in the perfect film. A vacancy's site is the O's place that is left over when all O are matched to those by the least movement. The vacancy was relaxed at every O, and again with each near O halfway into it. Further starts came from a learned potential, which relaxed nine hard shakes at every O, and annealed the 16 lowest sites for 16 ps at up to 900 K. The neutral vacancy was relaxed at every O and about the lowest ionised forms, with metals drawn together, but had no anneal of its own, which may raise the level. A neutral form counts only if it keeps its electrons, though one that gives them to the conduction band may lie lower. A minimum or a hop wasn't kept if its atoms that move over 0.5 Å (16 or more, for a neutral form) form a chain across the cell, and so join their own images. A glass can relax for good when it's disturbed. So at low or limiting minima the defect was undone and the film relaxed, and any gain of over 0.05 eV was added back there, and at each minimum that is nearer to that film than to the first. That test can miss a gain, so a low site may still owe some of its depth to one. It can also find a gain that a form hadn't taken, which puts that form too high. A vacancy's O was put back in its own place and in other holes, 24 of them for the lowest sites. Hops between those minima were then tried in rounds, the likeliest to carry the flow first, by nudged elastic bands, and each saddle was converged and relaxed down both sides. It gets the lesser of their gains, and lies no lower than either. A converged elastic band also joins its own ends, at its top, and a low one that failed to was run longer, with twice the images. A band can step over a narrow saddle or a gain, or pass through a minimum or a hop that spans the cell, and so may join its ends too low. A minimum's chain across the cell was counted from the first film. But once the search had ended, up to two refused minima of charge +2 were tested further, if they lay over 0.05 eV under the lowest and had no chain as counted from a film that had relaxed for good. Each was kept if it stayed that low after more tests for a gain, and also after allowing for its change against plain vacancies in a cell four times as large. A gain that those tests found was also added back at any kept minimum that is nearer to its film than to every earlier one. The long-range barrier is the top of the lowest way that was found from a site to its own periodic image, over the cell's lowest site, without the zero-point energy. The diffusivity D is that of one defect in equilibrium on the whole periodic network, as the mean of three axes. The search aims at the lowest way in any direction, so D is often that of one channel, which repeats from cell to cell. Rates are from harmonic transition-state theory with quantum modes and no thermal expansion, times Skodje and Truhlar's tunnelling factor for a parabolic barrier. A prefactor is one saddle's rate divided by exp(−barrier/kT), so it includes the zero-point energy, which the barrier leaves out. Every method's rate has r²SCAN's prefactor, in which any other mode within 15 cm⁻¹ of zero counts as 15. The modes are the whole cell's, at the search's settings. A site's share of the time includes its vibrations' free energy, and a rate from the lowest site counts only for that site's share. Only the sites and saddles that matter most were converged at 540 eV, and have their own hybrids and modes. The rest keep the search's energies, moved as those moved on average, though a hybrid can reorder them by a few tenths of an eV. A linear fit of ours, of the hybrids' energies to interatomic distances, then picked any further minima of charge +2 that a hybrid might put under the lowest, and up to three of those were converged too. One was passed over if it lay in another relaxed film, or if its own or a neighbour's undoing showed a gain in r²SCAN, or by that fit one of over half its depth in a hybrid. No value is the fit's. It also picked saddles to converge, where their assumed heights made a hybrid's way across seem too low or too high. A step's free energy is never taken as lower than that of either end. Where unconverged minima more than halved D in that way, the weightiest were converged too. A missed hop would make D too low, and a missed deeper site too high. A real film also has rarer and deeper sites than one cell, and other defects that trap, so fewer defects should move more slowly there. A formation energy has the Fermi level at the same method's conduction edge, with the atoms at rest, counts O from ½O₂ and H from ½H₂, and has Kumagai and Oba's correction for a charge's images, as the mean over the cell's converged structures at that charge. The level is the Fermi level at which the lowest forms that were found at the two charges tie, wherever they lie in the cell. It's counted from that edge, so one in the gap is negative. D is the vacancy's, as the net flow of O that it carries, and not a tracer's. D at the edge is for the Fermi level at the conduction edge, if the ionised vacancy freely becomes the cell's lowest neutral one, which is assumed not to move. That one's hops would raise it, and a lower neutral form would lower it. It leaves out the charge +1, and the change in vibrations between those two. In, Ga and Zn count as bonded to O within 2.65, 2.35 and 2.5 Å, and to H within 2.45, 2.2 and 2.25. A bond to O is broken or made if it passes that by 0.15 Å on both sides.", "film's_making": "The film is modelled by 8 cubic, periodic and stoichiometric cells of 168 atoms, with no surface and no hydrogen of their own. A learned potential cooled each from a melt, at 10 K/ps from 1,900 to 700 K, at no pressure. r²SCAN relaxed the cells to zero pressure, though a cube keeps a shear stress of about 1 GPa, and aged them: it put a vacancy (neutral, and +2) or a proton at each O, or a hydride beside each metal atom, relaxed, undid that and relaxed again, and kept any form that was over 0.04 eV lower with no O–O or metal–metal bond. A wider search can still find lower ones. A sputtered or ALD film isn't made so, and its structure may differ.", "known_errors": "An ionised vacancy's change fills much of so small a cell, so one cell's figures are rough. In six cells of different compositions, r²SCAN's search went on with more starts at every O, about 65% more hops and a longer anneal at 1,000 K. That found a lower way across in three, by 0.10 to 0.32 eV, and moved the barrier by 0.13 eV (root mean square; 9%) and D at 300 °C by 0.9 of a decade. In 12 cells the lowest site and the two weightiest saddles were converged again in a cell eight times as large, in r²SCAN at the lower cutoff and with no new search. The heights of 19 saddles moved by 0.27 eV (root mean square; 19% of the mean barrier), and by up to 0.8, while 5 didn't converge. None of those cells was of lowered density. A minimum that is nearer to several relaxed films than to the first takes the greatest of their gains, which may be too much. At the search's own sites every method takes r²SCAN's gain, which the lowest has in about a third of the cells. Some of a site's depth in a hybrid may be a gain of the film's that r²SCAN lacks. The remaining tests were of single hops in such films. At the full cutoff and with opposite finite differences, 12 hops' r²SCAN prefactors moved by 0.08 of a decade (root mean square; 20%), but the harmonic approximation itself wasn't tested. At the same structures, 31 r²SCAN barriers differed in VASP by 0.05 eV (root mean square; 6%). Against the RPA at the same structures, 36 barriers of defects with H were on average 12% lower in r²SCAN, and 7 to 8% in HSE06 and DD-PBE0, while HISS's scattered by 12%. For 24 of bare vacancies, the root mean square difference was 5% in HSE06 and DD-PBE0, 10% in r²SCAN and 14% in HISS.", "lab_check": "We found no measured barrier or rate that is known to be this defect's, so these values are unchecked. Models of films' anneals and transistors' drift that were built on like calculations have missed their tests against measurements.", "cell": {"name": "cell 7", "atoms": "In42 Ga14 Zn14 O98", "side_Å": 12.91, "film's_density_g/cm³": 6.27, "defects_per_cm³": "5e+20"}, "search": "701 relaxations and 630 tried hops gave 406 minima and 239 saddles that were kept. Of those, 6 sites and 11 tops were converged at 540 eV and kept, which in r²SCAN at 300 °C have 99% of the defect's time and 73% of the resistance. The main ones are given.", "lowest_sites": [{"site": "O 163 (In3Ga)", "film's_change": {"furthest_move": "Zn by 2.06 Å", "move_over_0.5_Å": "3 Zn, 13 O, 5 In and 1 Ga", "bonds_broken": "5 In–O, 3 Ga–O and 3 Zn–O", "bonds_made": "8 In–O, 2 Ga–O and 3 Zn–O"}, "over_the_lowest_eV": {"r²SCAN": 0.0, "HSE06": 0.0, "DD-PBE0": 0.0, "HISS": 0.0, "HSE06, relaxed": 0.0}, "share_of_the_defect's_time_in_r²SCAN": {"100 °C": "100%", "400 °C": "96%"}, "notes": ["The site and the change that are given are counted from the first film, by which this form spans the cell. It lies nearer to a film that has itself relaxed, in which it's the vacancy of an O on InGa2Zn, 6.8 Å from that site, and moves 2 atoms by over 0.5 Å. It was kept after the search had ended, so no hop from it or neutral form about it was tried, and the barrier and D take the search's way across, which wasn't sought in its own film.", "In r²SCAN at the search's settings it lies 0.36 eV (31% of the long-range barrier) under the lowest site that the search kept. Relaxed again in a cell four times as large, where its form may change, it rises by 0.14 eV (12%) against plain vacancies, which isn't included.", "Its own film has gained 0.16 eV in the search's r²SCAN, and at the higher cutoffs 0.18 eV in r²SCAN, 0.16 eV in HSE06, 0.17 eV in DD-PBE0 and 0.20 eV in HISS. Each method had its own gain added back, with HSE06's for relaxed HSE06. A further 0.11 eV was added in every method, for a lower film that its own or another minimum's test found. For D that gain is a free energy, with both films' vibrations, and is never under zero. The search's own sites lack those corrections, so their shares of the time don't quite compare, and for D at the edge the neutral form has the vibrations of the lowest of them."]}, {"site": "O 135 (In2Ga)", "film's_change": {"furthest_move": "O by 1.14 Å", "move_over_0.5_Å": "5 O and 1 In", "bonds_broken": "3 In–O, 2 Ga–O and 1 Zn–O", "bonds_made": "3 In–O and 1 Zn–O"}, "over_the_lowest_eV": {"r²SCAN": 0.38, "HSE06": 0.3, "DD-PBE0": 0.29, "HISS": 0.18, "HSE06, relaxed": 0.29}, "share_of_the_defect's_time_in_r²SCAN": {"100 °C": "0%", "400 °C": "0%"}}], "lowest_way_across_in_r²SCAN": {"steps": 18, "sites": "O 134 (InGaZn), O 70 (In2Zn2), O 157 (In3), O 144 (In4), O 85 (In3GaZn), O 119 (InGaZn), O 167 (InGa3), O 165 (In3Ga), O 93 (In2Ga), O 128 (InGaZn2), O 125 (In2Ga2), O 134 (InGaZn)"}, "limiting_steps": [{"step": "O moves into the vacancy", "top": "a saddle", "sites": ["In2Zn2", "InGaZn"], "O_moves_Å": 1.84, "film's_change": {"furthest_move": "O by 1.84 Å", "move_over_0.5_Å": "1 O", "bonds_broken": "1 In–O and 1 Ga–O", "bonds_made": "1 In–O and 1 Zn–O"}, "moving_O's_metals": "Zn at 1.88 Å (4 O), In at 2.07 Å (5 O), Zn at 2.31 Å (4 O)", "atoms_within_3.5_Å_of_the_moving_O_xyz": "O 0.00 0.00 0.00; Zn -1.84 0.22 -0.32; In 0.97 -0.19 1.81; Zn 1.24 1.93 -0.26; Ga 1.05 -2.25 -0.61; O 2.27 -1.40 0.63; O 0.77 1.88 -2.09; O 2.38 1.36 1.24; O -0.33 -1.49 2.82; O -2.92 0.24 1.40; Zn -2.15 -1.43 2.03; O -2.75 -1.17 -1.42; O 1.92 -1.77 -2.25; O -2.71 1.68 -1.38", "imaginary_wavenumber_cm⁻¹": 158, "over_the_lowest_site_eV": {"HSE06": 1.12, "HSE06, relaxed": 1.12}, "prefactor_from_r²SCAN's_lowest_site_THz": {"100 °C": 10.0, "200 °C": 9.4, "300 °C": 9.0, "400 °C": 8.8}, "share_of_the_network's_resistance_in_r²SCAN": {"100 °C": "26%", "400 °C": "10%"}, "sets_the_barrier_in": ["HISS"]}, {"step": "O moves into the vacancy", "top": "a saddle", "sites": ["In2Ga2", "InGaZn"], "O_moves_Å": 2.12, "film's_change": {"furthest_move": "O by 2.12 Å", "move_over_0.5_Å": "5 O and 1 In", "bonds_broken": "3 In–O and 1 Zn–O", "bonds_made": "3 In–O and 2 Ga–O"}, "moving_O's_metals": "Ga at 1.75 Å (4 O), In at 2.02 Å (5 O)", "imaginary_wavenumber_cm⁻¹": 107, "over_the_lowest_site_eV": {"HSE06": 1.09, "DD-PBE0": 1.09, "HISS": 1.02, "HSE06, relaxed": 1.07}, "prefactor_from_r²SCAN's_lowest_site_THz": {"100 °C": 22.0, "200 °C": 24.0, "300 °C": 26.0, "400 °C": 27.0}, "share_of_the_network's_resistance_in_r²SCAN": {"100 °C": "16%", "400 °C": "9%"}, "sets_the_barrier_in": ["r²SCAN"]}, {"step": "O moves into the vacancy", "top": "a saddle", "sites": ["In2Ga2", "In2Ga"], "O_moves_Å": 1.85, "film's_change": {"furthest_move": "O by 1.85 Å", "move_over_0.5_Å": "2 O", "bonds_broken": "1 Ga–O and 2 Zn–O", "bonds_made": "1 In–O, 1 Ga–O and 1 Zn–O"}, "moving_O's_metals": "Ga at 1.87 Å (5 O), In at 2.12 Å (6 O), In at 2.28 Å (6 O)", "imaginary_wavenumber_cm⁻¹": 79, "over_the_lowest_site_eV": {"r²SCAN": 1.28, "HISS": 1.35, "HSE06, relaxed": 1.28}, "prefactor_from_r²SCAN's_lowest_site_THz": {"100 °C": 95.0, "200 °C": 96.0, "300 °C": 97.0, "400 °C": 97.0}, "share_of_the_network's_resistance_in_r²SCAN": {"100 °C": "6%", "400 °C": "12%"}}], "its_range_across_methods": {"eV": 0.16, "percent_of_their_mean": 14}, "that_barrier_plus_the_lowest_site's_formation_energy_eV": {"r²SCAN": 2.38, "HSE06": 2.44, "DD-PBE0": 3.14, "HISS": 3.5, "HSE06, relaxed": 2.5}, "plainly_relaxed_vacancies_over_the_lowest_site_in_r²SCAN_eV": {"least": 0.43, "median": 1.6}, "level_(+2/0)_between_the_lowest_forms,_from_the_conduction_edge_eV": {"r²SCAN": 0.68, "HSE06": 0.52, "DD-PBE0": 0.19, "HISS": 0.23, "HSE06, relaxed": 0.47}, "diffusivity": {"100 °C": {"log10_of_D_in_cm²/s": {"r²SCAN": -16.4, "HSE06": -16.2, "DD-PBE0": -16.4, "HISS": -18.2, "HSE06, relaxed": -16.0}, "range_in_decades": 2.2, "log10_of_D_at_the_edge": "the same"}, "200 °C": {"log10_of_D_in_cm²/s": {"r²SCAN": -13.0, "HSE06": -12.9, "DD-PBE0": -13.0, "HISS": -14.4, "HSE06, relaxed": -12.7}, "range_in_decades": 1.7, "log10_of_D_at_the_edge": "the same"}, "300 °C": {"log10_of_D_in_cm²/s": {"r²SCAN": -10.8, "HSE06": -10.8, "DD-PBE0": -10.9, "HISS": -11.9, "HSE06, relaxed": -10.6}, "range_in_decades": 1.3, "log10_of_D_at_the_edge": "the same"}, "400 °C": {"log10_of_D_in_cm²/s": {"r²SCAN": -9.3, "HSE06": -9.2, "DD-PBE0": -9.3, "HISS": -10.2, "HSE06, relaxed": -9.1}, "range_in_decades": 1.1, "log10_of_D_at_the_edge": "the same"}}, "Arrhenius_fit_of_D": {"log10_of_D0_in_cm²/s": {"r²SCAN": -0.4, "HSE06": -0.5, "DD-PBE0": -0.5, "HISS": -0.2, "HSE06, relaxed": -0.5}}, "notes": ["The defect was undone at 61 minima of charge +2, and gains of up to 0.26 eV were added back at 3 of all 406.", "The form that was kept after the search lies about as low, or lower.", "In HSE06, DD-PBE0 and relaxed HSE06 the barrier rests on a top that has only the search's energy, moved as the others' were.", "At 1 of the converged sites and tops the run in relaxed HSE06 failed or moved away, so the HSE06 single point stands in, plus the others' mean change on relaxing.", "At 2 of the sites and tops that matter the run at the full cutoff failed or moved away, so the search's energy stands in."], "run_times": ["rough r²SCAN relaxations of a search, in our DFT code, 24 runs (168 atoms): 33 to 690 s each on 8 vCPUs (AMD EPYC, Intel Xeon).", "rough r²SCAN searches for saddles, from guesses or nudged elastic bands, with their descents, in our DFT code, 205 runs (167 atoms): 37 to 169 s each on one H200.", "rough r²SCAN relaxations of a search, in our DFT code, 246 runs (168 atoms): 8 to 49 s each on one H200.", "rough r²SCAN relaxations of a search, in our DFT code (168 atoms): 21 s on one H100.", "rough r²SCAN searches for saddles, from guesses or nudged elastic bands, with their descents, in our DFT code, 5 runs (167 atoms): 49 to 86 s each on one H100.", "rough r²SCAN nudged elastic bands with twice the images, and their saddles and descents, in our DFT code (167 atoms): 42 s on one H200.", "rough r²SCAN relaxations of a search, in our DFT code, 24 runs (168 atoms): 74 to 1,213 s each on 4 vCPUs (AMD EPYC, Intel Xeon).", "rough r²SCAN relaxations in a cell four times as large, in our DFT code, 6 runs (671 to 672 atoms): 127 to 1,111 s each on 16 vCPUs (AMD EPYC, Intel Xeon).", "r²SCAN relaxation and single point, in our DFT code, 7 runs (167 atoms): 12 to 21 s each on one H200.", "single points in HSE06, DD-PBE0, HISS, with the search for lower states, in our DFT code, 17 runs (167 atoms): 37 to 70 s each on one H200.", "HSE06 relaxation and single point, in our DFT code, 8 runs (167 atoms): 20 to 30 s each on one H200.", "the whole cell's rough r²SCAN force constants, by finite differences, in our DFT code, 16 runs (167 atoms): 123 to 194 s each on one H200.", "r²SCAN relaxation and single point, in our DFT code (167 atoms): 13 s on one H100.", "r²SCAN saddle search and single point, in our DFT code, 9 runs (167 atoms): 13 to 17 s each on one H200.", "HSE06 saddle search and single point, in our DFT code, 9 runs (167 atoms): 31 to 69 s each on one H200.", "the molecule O₂ in each method, in our DFT code (2 atoms): 46 s on one H200.", "r²SCAN relaxation and single point, in our DFT code, 2 runs (167 to 168 atoms): 186 to 529 s each on 8 vCPUs (AMD EPYC, Intel Xeon).", "single points in HSE06, DD-PBE0, HISS, with the search for lower states, in our DFT code, 2 runs (167 to 168 atoms): 41 to 46 s each on one H100.", "HSE06 relaxation and single point, in our DFT code (167 atoms): 22 s on one H100.", "the whole cell's rough r²SCAN force constants, by finite differences, in our DFT code, 3 runs (167 to 168 atoms): 139 to 160 s each on one H100."]}